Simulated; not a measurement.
{"material": "I4₁/amd LuVO₄(110) on Pnnm PtO₂(110)", "family": "junctions of semiconductors and insulators", "design": {"substrate": "PtO2", "film": "LuVO4", "fit": 1}, "method": "One abrupt interface between two stoichiometric slabs in vacuum, at 0 K, with the film strained to the substrate. Indices are on the axes of each space group's standard setting. Each crystal was relaxed beforehand in r²SCAN+rVV10 in VASP. The learned potential PET-MAD ranked its faces and endings, and with D3 chose the arrangement, and but for magnetic metals and some other magnets set the film's thinning and inner displacements and each slab's far face, which DFT holds as they are. r²SCAN+rVV10 in our DFT code (PAW, 480 eV, dipole correction) relaxed up to 6 Å on each side of the interface, and the same atoms of each slab alone, for up to three pairs of endings. The values are those of the pair with the highest work of separation less the cost of its two cuts, which is the potential's less what the bare slabs gain in DFT. Band edges are those of the unstrained bulk crystals in HSE06, plus any spin–orbit shift from r²SCAN in VASP, lined up by the atoms' potentials in each slab's middle, and followed to the interface along any field there.", "check_against_measurements": {"summary": "The valence offsets were compared with published measurements on 103 pairs, whatever face was measured, and the conduction offsets on 40, many of them derived from measured gaps. They were 0.91 and 0.93 eV off (root mean square). Half of the valence offsets were within 0.38 eV, but 19 missed by over 1 eV, and the worst by 3.9 eV. Sorted afterwards, those with a face that is said to be made neutral by a partly filled plane, or with a warning of a field, did no better than predicting no change, and those with a gap of over 6 eV were about 1.2 eV off. The work and the dipole are unchecked. About a fifth of the library was added after this comparison: most of its magnets, ordered alloys and semimetals, every crystal of over 24 atoms, and those with Pr, Nd or a noble gas.", "properties": {"valence offset": {"bar": "missed, with a mean error in a change of 0.92 eV, against a bar of 0.35 and 1.76 for predicting no change", "least_change_taken_as_resolved": "0.95 eV"}, "conduction offset": {"bar": "missed, with a mean error in a change of 0.70 eV, against a bar of 0.35 and 1.42 for predicting no change", "least_change_taken_as_resolved": "0.95 eV"}}}, "known_limit": "Where our DFT code holds a lanthanide's 4f shell in the core, it uses pslibrary's PAW files with an added f projector. That projector was set by agreement with VASP, so a repeat in VASP isn't wholly independent.", "warnings": ["The 4f electrons of Lu are held in the core, as for a trivalent atom, by pslibrary's PAW files with an added f projector that was set by agreement with VASP.", "Nothing tests how far the two crystals would react in time, or whether this interface could be grown. Other faces, endings or oxygen contents can give very different values."], "caution": "Some of these results are doubtful; see the notes after them.", "substrate": {"formula": "PtO2", "space_group": "Pnnm", "lattice_lengths_A": [4.501, 4.525, 3.154], "face": "(110)", "cells_in_the_ending": 1, "outer_planes_before_relaxing": "O, O at 0.9 Å, Pt₂ at 1.2 Å, O at 1.5 Å", "on_the_relaxed_bare_face": "each element's outermost atom lies at a depth of 0.0 Å for O and 1.2 Å for Pt", "hse06_gap_eV": 2.11, "r2scan_rvv10_gap_without_spin_orbit_coupling_eV": 0.87, "spin_orbit_coupling_included": true, "bare_ionisation_energy_eV": 8.43, "bare_electron_affinity_eV": 6.32}, "film": {"formula": "LuVO4", "space_group": "I4_1/amd", "lattice_lengths_A": [6.945, 6.945, 6.195], "face": "(110)", "cells_in_the_ending": 1, "outer_planes_before_relaxing": "O₂, LuV at 0.9 Å, O₂ at 1.9 Å, O₂ at 2.5 Å", "on_the_relaxed_bare_face": "each element's outermost atom lies at a depth of 0.0 Å for O, 0.9 Å for V and 1.1 Å for Lu", "note": "The lattice lengths are the unstrained crystal's, and the bare levels the strained film's.", "hse06_gap_eV": 4.42, "r2scan_rvv10_gap_without_spin_orbit_coupling_eV": 3.26, "spin_orbit_coupling_included": true, "bare_ionisation_energy_eV": 8.77, "bare_electron_affinity_eV": 4.35}, "fit": "2 cells of LuVO₄(110) on 3 of PtO₂(110), with [001] along [1-10], in 60.4 Å² and 222 atoms; the film is strained by +3.0% and −3.7% in the plane and +1.1% along its normal", "values": {"valence_offset_eV": -0.99, "conduction_offset_eV": 1.32, "work_of_separation_J_per_m2": 1.62, "shortest_distance_across_A": 1.98, "interface_dipole_eV": -0.65, "alignment": "straddling (type I), with the lower conduction edge in PtO₂ and the higher valence edge in PtO₂"}, "standard_errors": {}, "definitions": {"valence_offset_eV": "The film's valence edge less the substrate's.", "conduction_offset_eV": "The film's conduction edge less the substrate's.", "work_of_separation_J_per_m2": "The energy to part the interface into two relaxed slabs, with the film still strained.", "shortest_distance_across_A": "The shortest distance between an atom of the substrate and one of the film.", "interface_dipole_eV": "How far joining raises the film's levels against the substrate's, from where a common vacuum level puts them."}, "search": ["the learned potential PET-MAD, with D3's dispersion, relaxed 32 placings, and has a work of separation of 1.44 J/m² for this one", "PtO₂ ends, before relaxing and in one cell of its face, in O, O at 0.9 Å, Pt₂ at 1.2 Å, O at 1.5 Å", "LuVO₄ ends, before relaxing and in one cell of its face, in O₂, LuV at 0.9 Å, O₂ at 1.9 Å, O₂ at 2.5 Å"], "other_endings": [], "bonding": "shortest distance across 1.98 Å (O–Pt, the film's atom first); contacts within 1.17 times their covalent radii and 0.7 Å of both atoms' shortest: O–Pt 3.3 per nm² at 1.98–2.01 Å, V–O 1.7 per nm² at 2.07 Å, Lu–O 3.3 per nm² at 2.23–2.74 Å", "structure": {"cell_A": [[0.0, 6.383, 0.0], [-9.463, 0.0, 0.0], [0.0, 0.0, 56.0]], "symbols": "O O Pt Pt O O O O Pt Pt O O O O Pt Pt O O O O Pt Pt O O O O Pt Pt O O O O Pt Pt O O O O Pt Pt O O O O Pt Pt O O O O Pt Pt O O O O Pt Pt O O O O Pt Pt O O O O Pt Pt O O O O Pt Pt O O O O Pt Pt O O O O Pt Pt O O O O Pt Pt O O O O Pt Pt O O O O Pt Pt O O O O Pt Pt O O O O Pt Pt O O O O Pt Pt O O O O Lu V O O O O Lu V O O O O Lu V O O O O Lu V O O O O Lu V O O O O Lu V O O O O Lu V O O O O Lu V O O O O Lu V O O O O Lu V O O O O Lu V O O O O Lu V O O O O Lu V O O O O Lu V O O O O Lu V O O O O Lu V O O", "substrate_atoms": 126, "positions_from_the_learned_potential_A": [[-6.31, 3.17, 7.04], [-4.73, 5.24, 7.96], [-6.31, 0.07, 8.23], [-4.73, 3.27, 8.24], [-4.73, 1.29, 8.24], [-6.31, 3.43, 9.49], [-6.31, 6.04, 10.23], [-4.73, 1.91, 11.12], [-6.31, 3.13, 11.44], [-4.73, 6.32, 11.45], [-4.73, 4.34, 11.75], [-6.31, 0.24, 12.66], [-6.31, 2.8, 13.43], [-4.73, 5.1, 14.32], [-6.31, 6.32, 14.64], [-4.73, 3.12, 14.64], [-4.73, 1.15, 14.96], [-6.31, 3.45, 15.85], [-6.31, 6.01, 16.62], [-4.73, 1.93, 17.51], [-6.31, 3.14, 17.83], [-4.73, 6.33, 17.83], [-4.73, 4.35, 18.15], [-6.31, 0.28, 19.04], [-6.31, 2.83, 19.81], [-4.73, 5.14, 20.7], [-6.31, 6.35, 21.02], [-4.73, 3.16, 21.02], [-4.73, 1.18, 21.34], [-6.31, 3.48, 22.23], [-6.31, 6.04, 23.0], [-4.73, 1.93, 23.92], [-6.32, 3.15, 24.2], [-4.74, 6.34, 24.22], [-4.73, 4.36, 24.46], [-6.33, 0.24, 25.44], [-6.33, 2.79, 26.15], [-4.73, 5.1, 26.97], [-6.27, 6.29, 27.42], [-4.72, 3.15, 27.3], [-4.69, 1.14, 27.58], [-6.23, 3.26, 28.63], [-3.16, 3.17, 7.04], [-1.58, 5.24, 7.96], [-3.16, 0.07, 8.23], [-1.58, 3.27, 8.24], [-1.58, 1.29, 8.24], [-3.16, 3.43, 9.49], [-3.15, 6.04, 10.23], [-1.58, 1.91, 11.12], [-3.16, 3.13, 11.44], [-1.58, 6.32, 11.45], [-1.58, 4.34, 11.75], [-3.15, 0.24, 12.66], [-3.15, 2.8, 13.43], [-1.58, 5.1, 14.32], [-3.15, 6.32, 14.64], [-1.58, 3.12, 14.64], [-1.58, 1.15, 14.96], [-3.15, 3.45, 15.85], [-3.15, 6.01, 16.62], [-1.58, 1.93, 17.51], [-3.15, 3.14, 17.83], [-1.58, 6.33, 17.83], [-1.58, 4.35, 18.15], [-3.15, 0.28, 19.04], [-3.15, 2.83, 19.81], [-1.58, 5.14, 20.7], [-3.15, 6.35, 21.02], [-1.58, 3.16, 21.02], [-1.58, 1.18, 21.34], [-3.15, 3.48, 22.23], [-3.15, 6.04, 23.0], [-1.57, 1.93, 23.91], [-3.15, 3.15, 24.19], [-1.57, 6.35, 24.21], [-1.57, 4.37, 24.48], [-3.14, 0.31, 25.41], [-3.12, 2.84, 26.13], [-1.55, 5.07, 27.03], [-3.13, 6.27, 27.37], [-1.59, 3.12, 27.4], [-1.58, 1.1, 27.88], [-3.23, 3.67, 28.5], [-0.0, 3.17, 7.04], [-7.89, 5.24, 7.96], [-0.0, 0.07, 8.23], [-7.89, 3.27, 8.24], [-7.89, 1.29, 8.24], [-0.0, 3.43, 9.49], [-9.46, 6.04, 10.23], [-7.89, 1.91, 11.12], [-0.0, 3.13, 11.44], [-7.89, 6.32, 11.45], [-7.89, 4.34, 11.75], [0.0, 0.24, 12.66], [0.0, 2.8, 13.43], [-7.89, 5.1, 14.32], [0.0, 6.32, 14.64], [-7.89, 3.12, 14.64], [-7.89, 1.15, 14.96], [0.0, 3.45, 15.85], [0.0, 6.01, 16.62], [-7.89, 1.93, 17.51], [0.0, 3.14, 17.83], [-7.89, 6.33, 17.83], [-7.89, 4.35, 18.15], [0.0, 0.28, 19.04], [0.0, 2.83, 19.81], [-7.89, 5.14, 20.7], [0.0, 6.35, 21.02], [-7.89, 3.16, 21.02], [-7.89, 1.18, 21.34], [0.0, 3.48, 22.23], [0.0, 6.04, 23.0], [-7.89, 1.93, 23.91], [-9.46, 3.15, 24.22], [-7.89, 6.34, 24.22], [-7.89, 4.36, 24.51], [-9.45, 0.26, 25.45], [-9.45, 2.78, 26.2], [-7.85, 5.06, 27.11], [-9.44, 6.24, 27.43], [-7.87, 3.08, 27.43], [-7.87, 1.1, 27.87], [-9.46, 3.17, 28.66], [-3.5, 4.42, 48.96], [-6.76, 3.76, 48.96], [-2.77, 2.49, 47.88], [-7.49, 2.49, 48.11], [-1.78, 4.59, 47.14], [-8.48, 3.59, 47.14], [-1.32, 2.01, 46.38], [-8.94, 6.16, 46.38], [-0.4, 4.09, 45.52], [-0.4, 0.9, 45.47], [-8.94, 1.99, 44.55], [-1.32, 6.2, 44.55], [-8.42, 4.6, 43.89], [-1.84, 3.58, 43.89], [-7.49, 2.5, 42.95], [-2.76, 2.5, 42.96], [-6.67, 4.56, 41.99], [-3.59, 3.62, 41.99], [-1.22, 5.22, 41.45], [-9.03, 2.96, 41.44], [-0.4, 0.9, 40.48], [-0.4, 4.09, 40.47], [-8.99, 5.23, 39.52], [-1.27, 2.96, 39.52], [-3.63, 4.56, 38.95], [-6.63, 3.63, 38.95], [-2.76, 2.5, 37.99], [-7.49, 2.5, 38.0], [-1.93, 4.56, 37.02], [-8.32, 3.62, 37.02], [-1.22, 2.03, 36.48], [-9.03, 6.15, 36.48], [-0.4, 4.09, 35.51], [-0.4, 0.9, 35.5], [-8.94, 1.99, 34.56], [-1.34, 6.18, 34.62], [-8.43, 4.62, 33.86], [-1.84, 3.59, 33.94], [-7.49, 2.54, 32.94], [-2.77, 2.47, 33.04], [-6.6, 4.59, 31.99], [-3.71, 3.56, 32.15], [-1.08, 5.33, 31.54], [-8.81, 3.1, 31.22], [-0.45, 1.16, 30.59], [-0.45, 4.19, 30.43], [-0.04, 5.78, 29.35], [-1.69, 3.13, 30.32], [-8.23, 1.23, 48.96], [-2.03, 0.57, 48.96], [-7.5, 5.69, 47.88], [-2.76, 5.68, 48.11], [-6.51, 1.39, 47.14], [-3.75, 0.4, 47.14], [-6.05, 5.2, 46.38], [-4.21, 2.97, 46.38], [-5.13, 0.9, 45.52], [-5.13, 4.09, 45.47], [-4.21, 5.18, 44.55], [-6.05, 3.0, 44.55], [-3.69, 1.41, 43.89], [-6.57, 0.39, 43.89], [-2.76, 5.69, 42.95], [-7.49, 5.69, 42.96], [-1.93, 1.37, 41.99], [-8.32, 0.43, 41.99], [-5.95, 2.03, 41.45], [-4.3, 6.15, 41.44], [-5.13, 4.09, 40.48], [-5.13, 0.9, 40.47], [-4.26, 2.03, 39.52], [-6.0, 6.15, 39.52], [-8.36, 1.37, 38.95], [-1.9, 0.44, 38.95], [-7.49, 5.69, 37.99], [-2.76, 5.69, 38.0], [-6.67, 1.37, 37.02], [-3.59, 0.43, 37.02], [-5.95, 5.22, 36.48], [-4.3, 2.96, 36.48], [-5.13, 0.9, 35.51], [-5.13, 4.09, 35.5], [-4.19, 5.18, 34.6], [-6.06, 3.01, 34.57], [-3.7, 1.39, 33.96], [-6.57, 0.37, 33.89], [-2.74, 5.64, 32.98], [-7.51, 5.72, 32.93], [-1.87, 1.3, 32.18], [-8.38, 0.52, 32.03], [-6.06, 1.97, 31.37], [-4.29, 5.95, 31.44], [-5.11, 3.89, 30.47], [-5.12, 0.76, 30.53], [-3.99, 1.76, 29.95], [-5.94, 6.02, 29.38]], "relaxed_positions_A": [[-6.31, 3.17, 7.04], [-4.73, 5.24, 7.96], [-6.31, 0.07, 8.23], [-4.73, 3.27, 8.24], [-4.73, 1.29, 8.24], [-6.31, 3.43, 9.49], [-6.31, 6.04, 10.23], [-4.73, 1.91, 11.12], [-6.31, 3.13, 11.44], [-4.73, 6.32, 11.45], [-4.73, 4.34, 11.75], [-6.31, 0.24, 12.66], [-6.31, 2.8, 13.43], [-4.73, 5.1, 14.32], [-6.31, 6.32, 14.64], [-4.73, 3.12, 14.64], [-4.73, 1.15, 14.96], [-6.31, 3.45, 15.85], [-6.31, 6.01, 16.62], [-4.73, 1.93, 17.51], [-6.31, 3.14, 17.83], [-4.73, 6.33, 17.83], [-4.73, 4.35, 18.15], [-6.31, 0.28, 19.04], [-6.31, 2.83, 19.81], [-4.73, 5.14, 20.7], [-6.31, 6.35, 21.02], [-4.73, 3.16, 21.02], [-4.73, 1.18, 21.34], [-6.31, 3.48, 22.23], [-6.31, 6.04, 23.0], [-4.73, 1.94, 23.9], [-6.32, 3.15, 24.21], [-4.74, 6.34, 24.21], [-4.73, 4.36, 24.49], [-6.33, 0.26, 25.43], [-6.33, 2.79, 26.16], [-4.73, 5.14, 26.97], [-6.27, 6.32, 27.42], [-4.72, 3.18, 27.31], [-4.69, 1.17, 27.6], [-6.24, 3.31, 28.64], [-3.16, 3.17, 7.04], [-1.58, 5.24, 7.96], [-3.16, 0.07, 8.23], [-1.58, 3.27, 8.24], [-1.58, 1.29, 8.24], [-3.16, 3.43, 9.49], [-3.15, 6.04, 10.23], [-1.58, 1.91, 11.12], [-3.16, 3.13, 11.44], [-1.58, 6.32, 11.45], [-1.58, 4.34, 11.75], [-3.15, 0.24, 12.66], [-3.15, 2.8, 13.43], [-1.58, 5.1, 14.32], [-3.15, 6.32, 14.64], [-1.58, 3.12, 14.64], [-1.58, 1.15, 14.96], [-3.15, 3.45, 15.85], [-3.15, 6.01, 16.62], [-1.58, 1.93, 17.51], [-3.15, 3.14, 17.83], [-1.58, 6.33, 17.83], [-1.58, 4.35, 18.15], [-3.15, 0.28, 19.04], [-3.15, 2.83, 19.81], [-1.58, 5.14, 20.7], [-3.15, 6.35, 21.02], [-1.58, 3.16, 21.02], [-1.58, 1.18, 21.34], [-3.15, 3.48, 22.23], [-3.15, 6.04, 23.0], [-1.57, 1.94, 23.9], [-3.15, 3.15, 24.19], [-1.56, 6.35, 24.21], [-1.57, 4.37, 24.5], [-3.14, 0.31, 25.38], [-3.13, 2.86, 26.15], [-1.55, 5.1, 27.04], [-3.13, 6.32, 27.34], [-1.58, 3.15, 27.4], [-1.59, 1.13, 27.84], [-3.24, 3.67, 28.51], [-0.0, 3.17, 7.04], [-7.89, 5.24, 7.96], [-0.0, 0.07, 8.23], [-7.89, 3.27, 8.24], [-7.89, 1.29, 8.24], [-0.0, 3.43, 9.49], [-9.46, 6.04, 10.23], [-7.89, 1.91, 11.12], [-0.0, 3.13, 11.44], [-7.89, 6.32, 11.45], [-7.89, 4.34, 11.75], [0.0, 0.24, 12.66], [0.0, 2.8, 13.43], [-7.89, 5.1, 14.32], [0.0, 6.32, 14.64], [-7.89, 3.12, 14.64], [-7.89, 1.15, 14.96], [0.0, 3.45, 15.85], [0.0, 6.01, 16.62], [-7.89, 1.93, 17.51], [0.0, 3.14, 17.83], [-7.89, 6.33, 17.83], [-7.89, 4.35, 18.15], [0.0, 0.28, 19.04], [0.0, 2.83, 19.81], [-7.89, 5.14, 20.7], [0.0, 6.35, 21.02], [-7.89, 3.16, 21.02], [-7.89, 1.18, 21.34], [0.0, 3.48, 22.23], [0.0, 6.04, 23.0], [-7.89, 1.94, 23.9], [-9.46, 3.15, 24.22], [-7.89, 6.35, 24.21], [-7.89, 4.37, 24.52], [-9.45, 0.27, 25.43], [-9.45, 2.79, 26.21], [-7.85, 5.09, 27.11], [-9.44, 6.27, 27.43], [-7.86, 3.11, 27.43], [-7.86, 1.13, 27.86], [-9.45, 3.18, 28.66], [-3.51, 4.42, 48.9], [-6.77, 3.76, 48.89], [-2.78, 2.5, 47.81], [-7.51, 2.5, 48.04], [-1.79, 4.59, 47.08], [-8.49, 3.59, 47.08], [-1.33, 2.02, 46.32], [-8.95, 6.16, 46.31], [-0.41, 4.09, 45.46], [-0.41, 0.9, 45.4], [-8.95, 1.99, 44.49], [-1.33, 6.2, 44.48], [-8.43, 4.6, 43.83], [-1.85, 3.58, 43.83], [-7.51, 2.5, 42.89], [-2.77, 2.5, 42.9], [-6.68, 4.56, 41.92], [-3.6, 3.63, 41.92], [-1.23, 5.22, 41.39], [-9.04, 2.97, 41.38], [-0.41, 0.9, 40.41], [-0.41, 4.09, 40.4], [-9.01, 5.23, 39.46], [-1.28, 2.97, 39.46], [-3.64, 4.56, 38.88], [-6.64, 3.63, 38.88], [-2.77, 2.5, 37.92], [-7.5, 2.5, 37.93], [-1.95, 4.56, 36.96], [-8.33, 3.63, 36.96], [-1.23, 2.03, 36.42], [-9.04, 6.16, 36.41], [-0.41, 4.09, 35.45], [-0.41, 0.9, 35.44], [-8.96, 2.0, 34.49], [-1.35, 6.17, 34.55], [-8.43, 4.61, 33.83], [-1.85, 3.59, 33.89], [-7.51, 2.55, 32.92], [-2.79, 2.48, 32.99], [-6.62, 4.6, 31.96], [-3.71, 3.59, 32.1], [-1.1, 5.34, 31.53], [-8.81, 3.11, 31.23], [-0.45, 1.17, 30.62], [-0.46, 4.19, 30.41], [-0.06, 5.83, 29.36], [-1.68, 3.11, 30.33], [-8.24, 1.23, 48.9], [-2.04, 0.57, 48.89], [-7.51, 5.69, 47.81], [-2.78, 5.69, 48.04], [-6.52, 1.4, 47.08], [-3.76, 0.4, 47.08], [-6.06, 5.21, 46.32], [-4.22, 2.97, 46.31], [-5.14, 0.9, 45.46], [-5.14, 4.09, 45.4], [-4.22, 5.18, 44.49], [-6.06, 3.01, 44.48], [-3.7, 1.41, 43.83], [-6.58, 0.39, 43.83], [-2.77, 5.69, 42.89], [-7.5, 5.69, 42.9], [-1.95, 1.37, 41.92], [-8.33, 0.44, 41.92], [-5.96, 2.03, 41.39], [-4.31, 6.16, 41.38], [-5.14, 4.09, 40.41], [-5.14, 0.9, 40.4], [-4.27, 2.04, 39.46], [-6.01, 6.16, 39.46], [-8.37, 1.37, 38.88], [-1.91, 0.44, 38.88], [-7.51, 5.69, 37.92], [-2.77, 5.69, 37.93], [-6.68, 1.37, 36.96], [-3.6, 0.44, 36.96], [-5.96, 5.22, 36.42], [-4.31, 2.97, 36.41], [-5.14, 0.9, 35.45], [-5.14, 4.09, 35.44], [-4.2, 5.19, 34.54], [-6.07, 3.0, 34.5], [-3.72, 1.41, 33.92], [-6.57, 0.37, 33.87], [-2.74, 5.64, 32.95], [-7.52, 5.72, 32.9], [-1.9, 1.27, 32.15], [-8.38, 0.55, 32.01], [-6.07, 2.01, 31.37], [-4.3, 5.96, 31.43], [-5.13, 3.91, 30.48], [-5.14, 0.78, 30.53], [-4.0, 1.77, 29.96], [-5.97, 6.05, 29.39]], "largest_force_eV_per_A": 0.067}, "notes_on_the_results": {"warnings": ["Alone, the slab of PtO₂ has states deep in its gap, as a face that isn't fully reconstructed does. Its bare levels, the dipole and the work may therefore be far from a real surface's, and so may the line-up where the crystals hardly bond.", "The joined cell has next to no gap in r²SCAN, so the offsets depend on how the states there are filled."]}, "run_times": ["structure search with the learned potential PET-MAD and D3 (222 atoms): 481 s on 16 vCPUs (Intel Xeon).", "r²SCAN+rVV10 potentials and edges of a bulk crystal in our DFT code (6 atoms): 5 s on 16 vCPUs (AMD EPYC).", "HSE06 band edges of a bulk crystal in our DFT code (6 atoms): 6 s on 16 vCPUs (AMD EPYC).", "r²SCAN+rVV10 potentials and edges of a bulk crystal in our DFT code (12 atoms): 6 s on 16 vCPUs (AMD EPYC).", "HSE06 band edges of a bulk crystal in our DFT code (12 atoms): 53 s on 16 vCPUs (AMD EPYC).", "r²SCAN+rVV10 relaxation of a slab in our DFT code, 2 runs (96 to 222 atoms): 986 to 18,715 s each on 16 vCPUs (Intel Xeon).", "r²SCAN+rVV10 single point of a slab in our DFT code, 2 runs (96 to 222 atoms): 134 to 5,732 s each on 16 vCPUs (AMD EPYC, Intel Xeon).", "r²SCAN+rVV10 relaxation of a slab in our DFT code (126 atoms): 359 s on 16 vCPUs (AMD EPYC).", "r²SCAN+rVV10 single point of a slab in our DFT code (126 atoms): 112 s on 16 vCPUs (AMD EPYC)."]}